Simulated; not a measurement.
{"film": "amorphous InGaZnO₄ (cooled at 3 K/ps)", "defect": "one H in an oxygen vacancy", "series": "Single H atoms in oxygen vacancies in amorphous InGaZnO₄ (cooled at 3 K/ps), from site to site", "method": "Plane-wave PAW DFT in our DFT code, at the one k-point (¼, ¼, ¼) and at the film's own fixed lattice. r²SCAN found the structures, with the middle of a smooth cutoff at 330 eV in the searches and then at 540 eV. HSE06, DD-PBE0 and HISS are single points at those structures, at 510 eV. DD-PBE0 has 1/ε∞ = 0.275 of exact exchange, by the film's calculated ε∞, and HISS is a double range-separated hybrid. An even number of electrons was relaxed without spin, and then tested for a lower magnetic state in r²SCAN, but in the hybrids only at saddles with a narrow gap. \"HSE06, relaxed\" is no single point, but has each structure converged again in HSE06. At each charge DFT relaxed starting structures about the site, and for a full shell that stayed there a learned potential proposed more. The lowest form at the site was taken, which needn't be the lowest in the cell. Where hops were searched, it then settled, step by step, into any lower minimum that it reaches with its electrons kept, either over less than 0.2 eV or, if that minimum is no hop away, by a way no higher than its lowest hop. Values are for the settled form unless they say otherwise. Only forms with the H on metal were searched, and a hydroxyl beside trapped electrons may lie lower. Further electrons count as the defect's if a metal within 4.2 Å of the H has a good share of them, so their trap may be a new bond beside it. Some starts at −1 moved metals or an O by 1 to 3 Å to make room for one, and how fast such a form arises is unknown. The learned potential followed up only the first round of those starts, and only where that gave a new or lower form. A hop moves an O or H by over 1.5 Å to another site, or changes what an H is bonded to. It keeps any trapped electrons at every minimum and saddle on its way, and in r²SCAN has a barrier back of at least 0.15 eV. Its barrier is r²SCAN's highest saddle over the start, with no zero-point energy or correction for images. Where it has several, those within 0.1 eV of that one were tested too, and some lower ones, as where its prefactor is large. Its rate adds the waiting time over any of them that lengthens the wait by a quarter or more in some method. An untested one may still be the slowest. A rate is along that one way, and counts no time in any minimum but the start. A hop's end may fall further. A single hop may be undone, so these aren't the activation energies of diffusion. Climbing-image nudged elastic bands (NEBs) ran towards the likeliest neighbouring minima. A saddle was sought at each hump, and any that converged was relaxed down both sides, until saddles, or NEBs with no hump, joined the two ends, or a few rounds had run. The lowest hops found are given, with each sort of end in turn. Rates are from harmonic transition-state theory with quantum modes and no thermal expansion, times Skodje and Truhlar's tunnelling factor for a parabolic barrier. A prefactor is one saddle's rate divided by exp(−barrier/kT), so it includes the zero-point energy, which the barrier leaves out. Every method's rate has r²SCAN's prefactor, in which any other mode within 15 cm⁻¹ of zero counts as 15. The modes are the whole cell's, at the lower cutoff. Structures and charges are r²SCAN's. In, Ga and Zn count as bonded to O within 2.65, 2.35 and 2.5 Å, and to H within 2.45, 2.2 and 2.25. A bond to O is broken or made if it passes that by 0.15 Å on both sides. Coordinates are in Å from the O, the vacant site, the H or the middle of two H.", "film's_making": "The film is modelled by 8 cubic, periodic and stoichiometric cells of 168 atoms, with no surface and no hydrogen of their own. A learned potential cooled each from a melt, at 3 K/ps from 1,900 to 700 K, at no pressure. r²SCAN relaxed the cells to zero pressure, though a cube keeps a shear stress of about 1 GPa, and aged them: it put a vacancy (neutral, and +2) or a proton at each O, or a hydride beside each metal atom, relaxed, undid that and relaxed again, and kept any form that was over 0.04 eV lower with no O–O or metal–metal bond. A wider search can still find lower ones. A sputtered or ALD film isn't made so, and its structure may differ.", "known_errors": "At 34 sites r²SCAN's search was repeated with twice the effort and another seed. Of their 50 lowest barriers, 37 stayed within 0.05 eV. The rest moved by a median of 24%, and three several-fold, mostly as the defect began in another form. At the full cutoff and with opposite finite differences, 12 hops' r²SCAN prefactors moved by 0.08 of a decade (root mean square; 20%), but the harmonic approximation itself wasn't tested. Converged again in cells eight times as large, in r²SCAN at the lower cutoff, 61 barriers moved by 0.10 eV (root mean square; 12% of their mean), and most where the defect rearranges the film widely. Nine more had saddles whose filled level lay over r²SCAN's conduction edge or within 0.3 eV of it, and at least four of those ionised. Even with their electrons kept at the defect, the nine fell by 25% on average (17% in HSE06 at those structures), and two by over 75%. At the same structures, 31 r²SCAN barriers differed in VASP by 0.05 eV (root mean square; 6%). Against the RPA at the same structures, 36 barriers of defects with H were on average 12% lower in r²SCAN, and 7 to 8% in HSE06 and DD-PBE0, while HISS's scattered by 12%. For 24 of bare vacancies, the root mean square difference was 5% in HSE06 and DD-PBE0, 10% in r²SCAN and 14% in HISS.", "lab_check": "We found no measured barrier or rate that is known to be this defect's, so these values are unchecked. Models of films' anneals and transistors' drift that were built on like calculations have missed their tests against measurements.", "cell": {"atoms": "In24 Ga24 Zn24 O96", "side_Å": 12.9, "film's_density_g/cm³": 5.88}, "site": "cell 7, site 105 (In2Ga), an O that was chosen at random, apart from its cell's others", "charges": [{"charge": "+1", "start": {"vacant_O_site_in_the_perfect_film": {"its_metals_(and_how_many_O_each_has)": "Ga at 1.80 Å (4 O), In at 2.07 Å (5 O), In at 2.16 Å (6 O)", "Bader_charge_e": -1.3, "electron's_potential_energy_over_the_mean_at_O_eV": 0.09}, "hydrogen_is": "H on metal", "hydrogen": [{"nearest_O_Å": 2.523, "its_metals": "Ga at 1.61 Å (3 O), In at 1.99 Å (5 O)", "Bader_charge_e": -0.47}]}, "search": "36 relaxations at neighbouring places, 24 NEBs and 27 saddles", "hops": [{"hop": "from H on metal to a hydroxyl", "saddles_on_the_way": 1, "H_moves_Å": [1.75], "film's_change": {"furthest_move": "Ga by 0.33 Å", "bonds_broken": "1 Zn–O"}, "saddle": {"its_unstable_mode_moves_most": "H", "hydrogen": [{"nearest_O_Å": 1.356, "next_O_Å": 2.64, "between_those_O_Å": 2.62, "nearest_O's_metals": "Ga at 1.84 Å (4 O), In at 2.29 Å (5 O), In at 2.31 Å (6 O)", "its_metals": "Ga at 2.03 Å (3 O), In at 2.08 Å (4 O)", "Bader_charge_e": 0.02}], "atoms_within_3.5_Å_of_the_moving_H_xyz": "H 0.00 0.00 0.00; O 0.88 0.54 -0.88; Ga -1.40 -1.07 1.00; In 0.34 1.05 1.76; Ga -0.25 0.95 -2.28; In 2.10 -1.31 -0.30; O 2.29 0.15 1.30; O -1.28 -0.63 -2.46; O -2.99 -0.24 0.30; O -1.60 -2.64 0.06; O 0.99 -2.55 -1.49; O -1.53 1.97 1.99; O 1.15 2.90 0.91; Zn -0.93 -2.59 -1.75; In 2.72 1.78 -0.24; O -0.85 2.66 -1.91", "imaginary_wavenumber_cm⁻¹": 1362}, "end": {"hydrogen_is": "a hydroxyl", "hydrogen": [{"nearest_O_Å": 0.985, "next_O_Å": 2.49, "between_those_O_Å": 2.75, "nearest_O's_metals": "Ga at 1.88 Å (4 O), In at 2.27 Å (6 O), In at 2.50 Å (5 O)", "Bader_charge_e": 0.49}], "trapped_electrons": {"of_the_highest_filled_level": "Ga with 3 O has 18% (and gains 0.67 e), In with 4 O has 11% (and gains 0.48 e)", "closest_of_those_metals": "Ga–In at 2.67 Å, against 3.27 in the perfect film"}}, "end_over_the_start_eV": {"r²SCAN": 0.63, "HSE06": 0.53, "DD-PBE0": 0.55, "HISS": 0.66, "HSE06, relaxed": 0.54}, "barrier_eV": {"r²SCAN": 1.2, "HSE06": 1.22, "DD-PBE0": 1.26, "HISS": 1.44, "HSE06, relaxed": 1.24}, "barrier's_range_across_methods": {"eV": 0.24, "percent_of_their_mean": 19}, "zero-point_change_eV": -0.08, "rates": {"100 °C": {"prefactor_THz": 120.0, "log10_of_the_rate_per_second": {"r²SCAN": -2.1, "HSE06": -2.4, "DD-PBE0": -2.9, "HISS": -5.4, "HSE06, relaxed": -2.6}, "range_in_decades": 3.3, "H's_rate_over_D's": 5.0}, "250 °C": {"prefactor_THz": 29.0, "log10_of_the_rate_per_second": {"r²SCAN": 1.9, "HSE06": 1.7, "DD-PBE0": 1.3, "HISS": -0.4, "HSE06, relaxed": 1.6}, "range_in_decades": 2.3, "H's_rate_over_D's": 2.4}, "400 °C": {"prefactor_THz": 18.0, "log10_of_the_rate_per_second": {"r²SCAN": 4.3, "HSE06": 4.1, "DD-PBE0": 3.8, "HISS": 2.4, "HSE06, relaxed": 4.0}, "range_in_decades": 1.8, "H's_rate_over_D's": 1.9}}}, {"hop": "from H on metal to a hydroxyl", "saddles_on_the_way": 1, "H_moves_Å": [2.73], "film's_change": {"furthest_move": "Zn by 0.66 Å", "move_over_0.5_Å": "1 Zn", "bonds_broken": "1 Zn–O"}, "saddle": {"its_unstable_mode_moves_most": "H", "hydrogen": [{"nearest_O_Å": 1.476, "its_metals": "Ga at 1.77 Å (3 O), In at 2.36 Å (4 O)", "Bader_charge_e": -0.04}], "atoms_within_3.5_Å_of_the_moving_H_xyz": "H 0.00 0.00 0.00; O -0.47 -0.11 -1.40; Ga -0.82 -0.86 1.31; In 1.04 1.26 1.70; O 1.99 1.06 -0.88; Ga 0.58 1.33 -1.98; O -2.40 0.00 0.71; O -0.95 -2.42 0.36; Zn -0.18 -2.28 -1.40; Zn -2.41 0.05 -1.33; In 2.90 -0.85 -0.29; O 1.73 -2.17 -1.33; O -0.78 2.20 2.22; Ga -2.36 1.79 1.43; O 3.04 0.45 1.47; O -1.12 -1.04 3.09; O -0.05 3.04 -1.68", "imaginary_wavenumber_cm⁻¹": 1214}, "end": {"hydrogen_is": "a hydroxyl", "hydrogen": [{"nearest_O_Å": 0.982, "next_O_Å": 1.95, "between_those_O_Å": 2.9, "nearest_O's_metals": "Ga at 1.94 Å (4 O), Zn at 2.02 Å (4 O)", "Bader_charge_e": 0.59}], "trapped_electrons": {"of_the_highest_filled_level": "Ga with 3 O has 23% (and gains 0.70 e), In with 4 O has 15% (and gains 0.45 e)", "closest_of_those_metals": "Ga–In at 2.64 Å, against 3.27 in the perfect film"}}, "end_over_the_start_eV": {"r²SCAN": 0.37, "HSE06": 0.25, "DD-PBE0": 0.26, "HISS": 0.3}, "barrier_eV": {"r²SCAN": 1.37, "HSE06": 1.31, "DD-PBE0": 1.32, "HISS": 1.38, "HSE06, relaxed": 1.31}, "barrier's_range_across_methods": {"eV": 0.07, "percent_of_their_mean": 5}, "zero-point_change_eV": -0.03, "rates": {"100 °C": {"prefactor_THz": 110.0, "log10_of_the_rate_per_second": {"r²SCAN": -4.5, "HSE06": -3.7, "DD-PBE0": -3.9, "HISS": -4.6, "HSE06, relaxed": -3.7}, "range_in_decades": 0.9, "H's_rate_over_D's": 3.6}, "250 °C": {"prefactor_THz": 49.0, "log10_of_the_rate_per_second": {"r²SCAN": 0.5, "HSE06": 1.0, "DD-PBE0": 0.9, "HISS": 0.4, "HSE06, relaxed": 1.1}, "range_in_decades": 0.7, "H's_rate_over_D's": 2.2}, "400 °C": {"prefactor_THz": 36.0, "log10_of_the_rate_per_second": {"r²SCAN": 3.3, "HSE06": 3.7, "DD-PBE0": 3.6, "HISS": 3.2, "HSE06, relaxed": 3.8}, "range_in_decades": 0.5, "H's_rate_over_D's": 1.8}}, "notes": ["At the end, relaxing in HSE06 led to another structure, with a move of 1.0 Å, so that has no value."]}, {"hop": "H moves among the metals", "saddles_on_the_way": 1, "H_moves_Å": [3.98], "film's_change": {"furthest_move": "Ga by 0.78 Å", "move_over_0.5_Å": "1 Ga and 3 O", "bonds_made": "1 Ga–O and 1 Zn–O"}, "saddle": {"its_unstable_mode_moves_most": "H", "hydrogen": [{"nearest_O_Å": 2.319, "its_metals": "In at 1.77 Å (4 O)", "Bader_charge_e": -0.37}], "atoms_within_3.5_Å_of_the_moving_H_xyz": "H 0.00 0.00 0.00; In -0.02 -0.23 -1.75; O 0.73 -1.82 1.24; Zn -1.82 1.41 0.32; O -1.95 0.59 -1.49; Zn 1.70 -0.34 1.98; O 2.53 0.69 0.49; In -1.30 -1.81 1.51; O -0.41 2.67 0.58; In 1.43 2.37 -0.34; O -2.03 0.28 1.94; O 1.87 -1.34 -1.86; O 0.87 1.61 -2.40; Zn 1.92 -2.37 -0.13; O -2.39 -2.28 -0.28", "imaginary_wavenumber_cm⁻¹": 43}, "end": {"hydrogen_is": "H on metal", "hydrogen": [{"nearest_O_Å": 2.289, "its_metals": "In at 1.87 Å (4 O), In at 1.88 Å (5 O), Zn at 2.05 Å (4 O)", "Bader_charge_e": -0.45}]}, "end_over_the_start_eV": {"r²SCAN": 2.28, "HSE06": 2.22, "DD-PBE0": 2.24, "HISS": 2.35, "HSE06, relaxed": 2.22}, "barrier_eV": {"r²SCAN": 3.05, "HSE06": 3.05, "DD-PBE0": 3.07, "HISS": 3.21, "HSE06, relaxed": 3.07}, "barrier's_range_across_methods": {"eV": 0.16, "percent_of_their_mean": 5}, "zero-point_change_eV": -0.05, "rates": {"100 °C": {"prefactor_THz": 630.0, "log10_of_the_rate_per_second": {"r²SCAN": -26.4, "HSE06": -26.4, "DD-PBE0": -26.6, "HISS": -28.5, "HSE06, relaxed": -26.7}, "range_in_decades": 2.1, "H's_rate_over_D's": 1.3}, "250 °C": {"prefactor_THz": 550.0, "log10_of_the_rate_per_second": {"r²SCAN": -14.6, "HSE06": -14.6, "DD-PBE0": -14.8, "HISS": -16.2, "HSE06, relaxed": -14.8}, "range_in_decades": 1.5, "H's_rate_over_D's": 1.2}, "400 °C": {"prefactor_THz": 520.0, "log10_of_the_rate_per_second": {"r²SCAN": -8.1, "HSE06": -8.1, "DD-PBE0": -8.3, "HISS": -9.3, "HSE06, relaxed": -8.3}, "range_in_decades": 1.2, "H's_rate_over_D's": 1.1}}}]}], "note_on_the_runs": "A run of rough relaxations has up to four, with the time of all and the steps of the longest.", "run_times": ["rough r²SCAN relaxations of a search, in our DFT code, 9 runs (168 atoms): 297 to 544 s each on 8 vCPUs (AMD EPYC, Intel Xeon).", "rough r²SCAN bands, with their saddles and descents, in our DFT code, 24 runs (168 atoms): 148 to 1,635 s each on 8 vCPUs (AMD EPYC).", "r²SCAN saddle search and single point, in our DFT code, 3 runs (168 atoms): 262 to 339 s each on 8 vCPUs (AMD EPYC).", "single points in HSE06, DD-PBE0, HISS, with the search for lower states, in our DFT code, 6 runs (168 atoms): 38 to 78 s each on one H200.", "HSE06 saddle search and single point, in our DFT code, 3 runs (168 atoms): 30 to 42 s each on one H200.", "r²SCAN relaxation and single point, in our DFT code, 3 runs (168 atoms): 176 to 221 s each on 8 vCPUs (AMD EPYC).", "HSE06 relaxation and single point, in our DFT code, 3 runs (168 atoms): 20 to 35 s each on one H200.", "the whole cell's rough r²SCAN force constants, by finite differences, in our DFT code, 4 runs (168 atoms): 165 to 422 s each on one H200."]}